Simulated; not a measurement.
{"material": "Y2Rh3Ge", "structure_type": "space group R-3m", "space_group": "R-3m (166)", "method": "Plane-wave PAW DFT, on a perfect, fully ordered crystal. r²SCAN, PBEsol and RPBE each relaxed it at 0 K within its space group, and searched its primitive cell for a lower electronic or magnetic state. Each keeps its own lattice. The main method is r²SCAN, whose lattice and moments any further method takes, with no such search. Spin–orbit coupling is left out unless it's named. The values are thermal means at 295 K over the interpolated bands' Fermi surface, of both spins. ρλ is the resistivity times the mean free path if every state has the same path, and at equal specularity and reflection a lower one usually means that walls and grain boundaries cost less. Its mean is that of the mean conductivity. The ballistic conductance is per area of the named plane. Sheets are counted in the double-zone scheme where the space group sticks bands together. These values have no lab check of their own.", "conventional_cell_by_method": {"r²SCAN": {"a_A": 5.5703, "c_A": 11.826}, "PBEsol": {"a_A": 5.514, "c_A": 11.7944}, "RPBE": {"a_A": 5.6405, "c_A": 12.0252}}, "primitive_cell_in_r²SCAN": {"vectors_A": [[2.7852, 1.608, 3.942], [-2.7852, 1.608, 3.942], [0.0, -3.216, 3.942]], "fractional_sites": [["Y", 0.3707, 0.3707, 0.3707], ["Y", 0.6293, 0.6293, 0.6293], ["Rh", 0.0, 0.0, 0.5], ["Rh", 0.5, 0.0, 0.0], ["Rh", 0.0, 0.5, 0.0], ["Ge", 0.0, 0.0, 0.0]]}, "by_method": {"r²SCAN": {"rho_lambda_1e-16_ohm_m2": {"along a": 20.1, "along c": 8.16, "mean": 13.5}, "ballistic_conductance_1e15_S_m2": {"(0001)": 0.754, "(10-10)": 0.438, "(11-20)": 0.423, "(10-11)": 0.496, "mean over all planes": 0.555}, "area_of_both_spins_per_A2": 22.6, "mean_speed_1e5_m_s": 5.25, "states_per_eV_and_atom": 0.526}, "PBEsol": {"rho_lambda_1e-16_ohm_m2": {"along a": 19.8, "along c": 7.67, "mean": 13.0}, "ballistic_conductance_1e15_S_m2": {"(0001)": 0.796, "(10-10)": 0.448, "(11-20)": 0.432, "(10-11)": 0.513, "mean over all planes": 0.579}, "area_of_both_spins_per_A2": 23.6, "mean_speed_1e5_m_s": 5.03, "states_per_eV_and_atom": 0.575}, "RPBE": {"rho_lambda_1e-16_ohm_m2": {"along a": 20.9, "along c": 8.22, "mean": 13.8}, "ballistic_conductance_1e15_S_m2": {"(0001)": 0.744, "(10-10)": 0.424, "(11-20)": 0.41, "(10-11)": 0.482, "mean over all planes": 0.544}, "area_of_both_spins_per_A2": 22.2, "mean_speed_1e5_m_s": 4.8, "states_per_eV_and_atom": 0.596}, "r²SCAN with spin–orbit coupling": {"rho_lambda_1e-16_ohm_m2": {"along a": 20.3, "along c": 8.19, "mean": 13.6}, "ballistic_conductance_1e15_S_m2": {"(0001)": 0.75, "(10-10)": 0.434, "(11-20)": 0.419, "(10-11)": 0.493, "mean over all planes": 0.552}, "area_of_both_spins_per_A2": 22.5, "mean_speed_1e5_m_s": 5.17, "states_per_eV_and_atom": 0.531}, "LAK": {"rho_lambda_1e-16_ohm_m2": {"along a": 19.9, "along c": 8.28, "mean": 13.6}, "ballistic_conductance_1e15_S_m2": {"(0001)": 0.746, "(10-10)": 0.439, "(11-20)": 0.425, "(10-11)": 0.495, "mean over all planes": 0.553}, "area_of_both_spins_per_A2": 22.5, "mean_speed_1e5_m_s": 5.23, "states_per_eV_and_atom": 0.519}, "TASK": {"rho_lambda_1e-16_ohm_m2": {"along a": 19.6, "along c": 8.54, "mean": 13.7}, "ballistic_conductance_1e15_S_m2": {"(0001)": 0.729, "(10-10)": 0.443, "(11-20)": 0.43, "(10-11)": 0.495, "mean over all planes": 0.548}, "area_of_both_spins_per_A2": 22.3, "mean_speed_1e5_m_s": 5.6, "states_per_eV_and_atom": 0.479}, "HSE06": {"rho_lambda_1e-16_ohm_m2": {"along a": 20.8, "along c": 8.26, "mean": 13.8}, "ballistic_conductance_1e15_S_m2": {"(0001)": 0.742, "(10-10)": 0.425, "(11-20)": 0.413, "(10-11)": 0.482, "mean over all planes": 0.542}, "area_of_both_spins_per_A2": 22.1, "mean_speed_1e5_m_s": 6.02, "states_per_eV_and_atom": 0.436}}, "mean_rho_lambda": {"range_across_methods_as_percent_of_their_mean": 6.4, "over_copper's_in_the_same_functional": {"r²SCAN": 2.05, "PBEsol": 1.99, "RPBE": 1.99, "r²SCAN with spin–orbit coupling": 2.06, "LAK": 2.06, "TASK": 2.08, "HSE06": 2.1}}, "sheets_in_r²SCAN_at_0_K_with_at_least_1_percent_of_the_area": [{"copies": 1, "form": "open", "percent_of_the_area": 77.0, "mean_speed_1e5_m_s": 5.19}, {"copies": 1, "form": "closed, around electrons", "percent_of_the_area": 12.0, "mean_speed_1e5_m_s": 4.86}, {"copies": 1, "form": "closed, around holes", "percent_of_the_area": 9.9, "mean_speed_1e5_m_s": 6.0}], "percent_of_the_projected_states_within_0.1_eV_of_the_Fermi_level_in_r²SCAN": {"Y s": 8, "Y p": 1, "Y d": 29, "Rh s": 3, "Rh p": 4, "Rh d": 41, "Ge s": 1, "Ge p": 12}, "run_times": ["r²SCAN relaxation of the crystal, with a search for lower electronic states, in the DFT code (6 atoms): 70 s on 32 vCPUs (AMD EPYC).", "PBEsol relaxation of the crystal, with a search for lower electronic states, in the DFT code (6 atoms): 96 s on 32 vCPUs (Intel Xeon).", "RPBE relaxation of the crystal, with a search for lower electronic states, in the DFT code (6 atoms): 88 s on 32 vCPUs (Intel Xeon).", "r²SCAN Fermi surface, in the DFT code (6 atoms): 57 s on 16 vCPUs (Intel Xeon).", "PBEsol Fermi surface, in the DFT code (6 atoms): 11 s on 16 vCPUs (AMD EPYC).", "RPBE Fermi surface, in the DFT code (6 atoms): 21 s on 16 vCPUs (Intel Xeon).", "r²SCAN with spin–orbit coupling Fermi surface, in the DFT code (6 atoms): 76 s on 16 vCPUs (Intel Xeon).", "LAK Fermi surface, in the DFT code (6 atoms): 22 s on 16 vCPUs (AMD EPYC 9755).", "TASK Fermi surface, in the DFT code (6 atoms): 24 s on 16 vCPUs (Intel Xeon 6975P-C).", "HSE06 Fermi surface, in the DFT code (6 atoms): 42 s on 16 vCPUs (Intel Xeon 6975P-C)."]}